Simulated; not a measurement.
{"property": "segregation of a dopant, solute or vacancy to a planar fault", "host": "IrAl", "host_structure": "B2", "fault": "antiphase boundary on (1 1 0), with a shift of 1/2[1 -1 1]", "guest": "Pd on a site of Ir", "series": ["Guests on sites of Ir at the antiphase boundary on (1 1 0), with a shift of 1/2[1 -1 1] in B2 IrAl"], "definition": "A segregation energy is that of the cell with the guest at a site, less that with it at the reference, 11.7 Å from the fault's middle. A negative one means that the fault binds the guest. As the clean fault relaxed, its two sides moved 0.7 Å sideways from the ideal structure's.", "method": "r²SCAN, with plane waves and PAW, in a fixed periodic cell of 132 sites, in which the faults lie 23 Å apart and the guest 8.5 Å from its images. The learned potential PET-MAD, which knows no charge, relaxed 15 starts, with the guest or its neighbours pushed off each site. r²SCAN relaxed every atom, from each ideal site, keeping each start's symmetry. The plane waves faded out smoothly about a cutoff of 570 eV, with Gaussian smearing of 0.2 eV, and energies are taken to zero width. It was relaxed on 3×3×1 k-points, and its energy is on 9×8×2. The DFT code's search for lower electronic states ran on each final structure, on the coarser mesh, and included magnetic ones. PBEsol and RPBE repeated the main sites as single points on r²SCAN's structures, at 360 and 360 eV. The structures were scaled by 0.999 for PBEsol and 1.013 for RPBE, which brings the pure host to that functional's own volume. There is no spin–orbit coupling, and no vibration or temperature. Neighbours are listed out to 3.16 Å, or to 1.22 times the nearest one's distance if that is more.", "known_errors": "These segregation energies haven't been checked against measurements. Wider or longer cells, or denser k-meshes, moved the energies of ten substitutional solutes in nonmagnetic elemental metals by 0.005 eV (5%) on average, and at most by 0.02. Larger cells weren't tried in compounds. A search with three times the starts and no symmetry changed one of 13 cases drawn at random, none of them an interstitial, by over 0.01 eV. That was Ni in TiN, by 0.06, which can leave its site in several directions. A metal's expansion is an estimate, corrected by the finer mesh's stress and a guessed stiffness, and can differ by 0.05 Å from its relaxed structure's.", "segregation_energy_on_the_site_nearest_the_fault's_middle_eV": {"r2SCAN": -0.775, "PBEsol": -0.701, "RPBE": -0.656}, "agreement": "The methods agree on the sign. They span 0.119, or 17% of their mean size.", "sites": [{"height_ang": 1.15, "segregation_energy_eV": {"r2SCAN": -0.775, "PBEsol": -0.701, "RPBE": -0.656}, "r2SCAN": {"without_the_guest": {"neighbours_ang": "2 Al at 2.535, 1 Al at 2.554, 2 Al at 2.563, 2 Al at 2.625, 1 Ir at 2.917, 4 Ir at 2.994, 1 Ir at 3.076", "bader_charge_e": -2.39}, "neighbours_ang": "2 Al at 2.560, 1 Al at 2.592, 2 Al at 2.608, 2 Al at 2.638, 1 Ir at 2.931, 2 Ir at 2.973, 2 Ir at 3.012, 1 Ir at 3.053", "move_off_the_site_ang": 0.03, "bader_charge_e": -1.42, "segregation_on_the_coarser_mesh_eV": -0.85}}, {"height_ang": 3.26, "segregation_energy_eV": {"r2SCAN": -0.23, "PBEsol": -0.206, "RPBE": -0.192}, "r2SCAN": {"without_the_guest": {"neighbours_ang": "2 Al at 2.547, 2 Al at 2.590, 2 Al at 2.597, 2 Al at 2.670, 1 Ir at 2.917, 1 Ir at 2.967, 3 Ir at 2.994, 1 Ir at 3.076", "bader_charge_e": -2.28}, "neighbours_ang": "2 Al at 2.576, 2 Al at 2.612, 2 Al at 2.623, 2 Al at 2.698, 1 Ir at 2.907, 1 Ir at 2.961, 2 Ir at 2.982, 1 Ir at 3.004, 1 Ir at 3.062", "move_off_the_site_ang": 0.01, "bader_charge_e": -1.34, "segregation_on_the_coarser_mesh_eV": -0.327}}, {"height_ang": 5.36, "segregation_energy_eV": {"r2SCAN": -0.013}, "r2SCAN": {"without_the_guest": {"neighbours_ang": "2 Al at 2.567, 4 Al at 2.593, 2 Al at 2.641, 1 Ir at 2.967, 1 Ir at 2.980, 4 Ir at 2.994", "bader_charge_e": -2.27}, "neighbours_ang": "2 Al at 2.592, 2 Al at 2.606, 2 Al at 2.614, 2 Al at 2.654, 1 Ir at 2.961, 4 Ir at 2.988, 1 Ir at 3.005", "move_off_the_site_ang": 0.01, "bader_charge_e": -1.38, "segregation_on_the_coarser_mesh_eV": -0.074}}, {"height_ang": 9.58, "segregation_energy_eV": {"r2SCAN": 0.013}, "r2SCAN": {"without_the_guest": {"neighbours_ang": "4 Al at 2.590, 2 Al at 2.593, 2 Al at 2.604, 2 Ir at 2.986, 4 Ir at 2.993", "bader_charge_e": -2.31}, "neighbours_ang": "6 Al at 2.597, 2 Al at 2.603, 2 Ir at 2.990, 1 Ir at 2.996, 1 Ir at 3.004, 1 Ir at 3.010, 1 Ir at 3.016", "move_off_the_site_ang": 0.01, "bader_charge_e": -1.46, "segregation_on_the_coarser_mesh_eV": 0.014}}, {"height_ang": 11.69, "role": "the reference", "stands_at_eV": 0.0, "r2SCAN": {"without_the_guest": {"neighbours_ang": "8 Al at 2.594, 2 Ir at 2.987, 4 Ir at 2.993", "bader_charge_e": -2.31}, "neighbours_ang": "8 Al at 2.596, 2 Ir at 2.990, 2 Ir at 3.007, 2 Ir at 3.013", "move_off_the_site_ang": 0.0, "bader_charge_e": -1.47}}], "relaxation_volume_at_the_reference_from_the_cell's_pressure_r2SCAN_ang3": 1.6, "clean_fault_r2SCAN": {"energy_mJ_per_m2": 576, "expansion_along_the_normal_ang": 0.19, "volume_for_each_site_ang3": 13.52}, "perfect_crystal_r2SCAN": {"space_group": "Pm-3m (221)", "unstrained_cell_to_which_the_indices_refer": {"a_ang": 2.994, "b_ang": 2.994, "c_ang": 2.994, "alpha": 90.0, "beta": 90.0, "gamma": 90.0}, "bulk_modulus_at_fixed_shape_and_sites_GPa": 250}, "structures_r2SCAN": {"about": "The atoms are those nearest the guest, in Å from it, with z along the fault's normal.", "cell_ang": [[0.0, 8.467, 0.0], [-8.981, 0.0, 0.0], [-1.497, 0.723, 23.471]], "at_a_height_of_1.15_ang": ["Pd 0.000 0.000 0.000", "Al -1.507 -0.094 2.067", "Al 1.506 -0.094 2.068", "Al -0.004 1.136 -2.330", "Al -1.529 2.112 -0.051", "Al 1.528 2.113 -0.051", "Al 1.523 -2.152 -0.074", "Al -1.524 -2.151 -0.074", "Ir 0.000 2.022 2.122", "Ir 1.505 -0.993 -2.361", "Ir -1.512 -0.993 -2.361", "Ir 3.011 0.018 0.026", "Ir -3.012 0.018 0.027", "Ir 0.000 -2.192 2.126", "Al -0.004 -3.070 -2.267", "Al 2.994 1.146 -2.268", "Al -3.001 1.146 -2.268", "Ir 2.992 2.025 2.144", "Ir -2.993 2.025 2.145", "Ir 0.000 -4.211 0.019", "Ir 0.000 -0.109 4.234", "Ir 1.480 3.217 -2.349", "Ir -1.487 3.217 -2.349", "Ir 2.993 -2.208 2.142", "Ir -2.993 -2.208 2.142", "Al -0.003 -0.896 -4.402"], "at_the_reference": ["Pd 0.000 0.000 0.000", "Al -1.494 2.121 -0.001", "Al -1.495 -2.121 0.001", "Al 1.495 2.121 -0.001", "Al 1.494 -2.121 0.001", "Al -1.496 -0.003 2.123", "Al -1.495 0.003 -2.123", "Al 1.495 -0.003 2.123", "Al 1.496 0.003 -2.123", "Ir 2.990 0.000 0.000", "Ir -2.990 0.000 0.000", "Ir 0.000 -2.128 -2.124", "Ir 0.000 2.128 2.124", "Ir 0.000 2.134 -2.127", "Ir 0.000 -2.134 2.127", "Ir 0.001 0.006 -4.218", "Ir -0.001 -0.006 4.218", "Ir -2.992 2.114 2.111", "Ir 2.992 -2.114 -2.111", "Ir 2.992 2.114 2.111", "Ir -2.992 -2.114 -2.111", "Ir -2.992 -2.118 2.111", "Ir 2.992 2.118 -2.111", "Ir -2.992 2.118 -2.111", "Ir 2.992 -2.118 2.111", "Ir 0.000 -4.234 0.000"]}, "run_times": ["r²SCAN relaxation of the perfect crystal, in the DFT code (2 atoms): 17 s on 8 vCPUs (AMD EPYC).", "a search of a boundary's structures on the learned potential PET-MAD (22 atoms): 32 s on 16 vCPUs (AMD EPYC).", "r²SCAN relaxation of a fault, with single points of it and of the perfect crystal, in the DFT code (22 atoms): 722 s on 16 vCPUs (AMD EPYC).", "a search of a guest's sites and forms on the learned potential PET-MAD (132 atoms): 49 s on 16 vCPUs (Intel Xeon).", "r²SCAN runs of the wide cell without a guest, in the DFT code, 2 runs (132 atoms): 408 to 1,190 s each on 16 vCPUs (Intel Xeon).", "r²SCAN relaxation and single point of a guest at one site, in the DFT code, 4 runs (132 atoms): 868 to 977 s each on 32 vCPUs (AMD EPYC, Intel Xeon).", "r²SCAN relaxation and single point of a guest at one site, in the DFT code (132 atoms): 2,416 s on 16 vCPUs (AMD EPYC 9755).", "PBEsol search for the perfect crystal's volume, in the DFT code (2 atoms): 5 s on 8 vCPUs (AMD EPYC).", "PBEsol single points on r²SCAN's structures, in the DFT code, 3 runs (132 atoms): 577 to 899 s each on 16 vCPUs (AMD EPYC 9755, Intel Xeon 6975P-C).", "RPBE search for the perfect crystal's volume, in the DFT code (2 atoms): 6 s on 8 vCPUs (AMD EPYC).", "RPBE single points on r²SCAN's structures, in the DFT code, 3 runs (132 atoms): 546 to 843 s each on 16 vCPUs (Intel Xeon 6975P-C)."]}